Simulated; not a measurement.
{"series": "The slip by 1/3[2 -1 -1 0] on (0 0 0 1), in the shuffle set in 4H-SiC, by normal strain", "what_changes": "the normal strain", "about": "These values are gathered from the members' own records, and the series may have further members that aren't given here. A pair of members is compared in the methods that have both. The methods disagree on it if two put it in opposite orders, each by more than any stated margin, and it's otherwise too close to tell if one is within that margin. Signs are counted likewise. A percentage is null where the mean size is within the margin. Agreement between methods doesn't show that they're right.", "quantities": [{"quantity": "the highest energy on the straight path, in mJ/m²", "methods_and_checks": [{"for": ["−3% of normal strain", "+3% of normal strain"], "about": "r²SCAN relaxed a member in the DFT code, with plane waves and PAW, and any other functional is a single point on that structure, scaled to its own volume but for HSE06 and TASK. The strain lies along the normal, with the plane's lattice held. Every functional's energy is at r²SCAN's constant normal stress, and counts the work done against that, which is most of the strain's effect, so their agreement on it says little. The energy of slip hasn't been checked against measurements. The effect of strain or of carriers hasn't been checked against measurements."}, {"for": ["none"], "about": "r²SCAN relaxed a member in the DFT code, with plane waves and PAW, and any other functional is a single point on that structure, scaled to its own volume but for HSE06 and TASK. The energy of slip hasn't been checked against measurements."}], "members": [{"member": "−3% of normal strain", "r2SCAN": 4444.0, "HSE06": 4500.0, "PBEsol": 4005.0, "LDA": 4130.0}, {"member": "none", "r2SCAN": 4288.0, "HSE06": 4357.0, "PBEsol": 3876.0, "LDA": 4001.0}, {"member": "+3% of normal strain", "r2SCAN": 4065.0, "HSE06": 4170.0, "PBEsol": 3696.0, "LDA": 3825.0}], "agreement": {"margin": 5.0, "all methods": {"on_each_member's_sign": {"agree": 3, "disagree": 0}, "on_each_pair's_order": {"agree": 3, "disagree": 0}}, "HSE06 against r2SCAN": {"on_each_member's_sign": {"agree": 3, "disagree": 0}, "on_each_pair's_order": {"agree": 3, "disagree": 0}, "mean_difference": 76.7, "mean_absolute_difference_as_percent_of_the_mean_size": 1.8, "mean_absolute_difference_in_changes_between_members_as_percent_of_their_mean_size": 12.9}, "PBEsol against r2SCAN": {"on_each_member's_sign": {"agree": 3, "disagree": 0}, "on_each_pair's_order": {"agree": 3, "disagree": 0}, "mean_difference": -407.0, "mean_absolute_difference_as_percent_of_the_mean_size": 9.5, "mean_absolute_difference_in_changes_between_members_as_percent_of_their_mean_size": 18.5}, "LDA against r2SCAN": {"on_each_member's_sign": {"agree": 3, "disagree": 0}, "on_each_pair's_order": {"agree": 3, "disagree": 0}, "mean_difference": -280.0, "mean_absolute_difference_as_percent_of_the_mean_size": 6.6, "mean_absolute_difference_in_changes_between_members_as_percent_of_their_mean_size": 19.5}}}, {"quantity": "the highest energy on the path that relaxes sideways, in mJ/m²", "methods_and_checks": [{"for": ["−3% of normal strain", "+3% of normal strain"], "about": "r²SCAN relaxed a member in the DFT code, with plane waves and PAW, and any other functional is a single point on that structure, scaled to its own volume but for HSE06 and TASK. The strain lies along the normal, with the plane's lattice held. Every functional's energy is at r²SCAN's constant normal stress, and counts the work done against that, which is most of the strain's effect, so their agreement on it says little. The energy of slip hasn't been checked against measurements. The effect of strain or of carriers hasn't been checked against measurements."}, {"for": ["none"], "about": "r²SCAN relaxed a member in the DFT code, with plane waves and PAW, and any other functional is a single point on that structure, scaled to its own volume but for HSE06 and TASK. The energy of slip hasn't been checked against measurements."}], "members": [{"member": "−3% of normal strain", "r2SCAN": 4096.0, "HSE06": 4160.0, "PBEsol": 3676.0, "LDA": 3793.0}, {"member": "none", "r2SCAN": 4006.0, "HSE06": 4076.0, "PBEsol": 3605.0, "LDA": 3722.0}, {"member": "+3% of normal strain", "r2SCAN": 3857.0, "HSE06": 3949.0, "PBEsol": 3489.0, "LDA": 3610.0}], "agreement": {"margin": 5.0, "all methods": {"on_each_member's_sign": {"agree": 3, "disagree": 0}, "on_each_pair's_order": {"agree": 3, "disagree": 0}}, "HSE06 against r2SCAN": {"on_each_member's_sign": {"agree": 3, "disagree": 0}, "on_each_pair's_order": {"agree": 3, "disagree": 0}, "mean_difference": 75.3, "mean_absolute_difference_as_percent_of_the_mean_size": 1.9, "mean_absolute_difference_in_changes_between_members_as_percent_of_their_mean_size": 11.7}, "PBEsol against r2SCAN": {"on_each_member's_sign": {"agree": 3, "disagree": 0}, "on_each_pair's_order": {"agree": 3, "disagree": 0}, "mean_difference": -396.0, "mean_absolute_difference_as_percent_of_the_mean_size": 9.9, "mean_absolute_difference_in_changes_between_members_as_percent_of_their_mean_size": 21.8}, "LDA against r2SCAN": {"on_each_member's_sign": {"agree": 3, "disagree": 0}, "on_each_pair's_order": {"agree": 3, "disagree": 0}, "mean_difference": -278.0, "mean_absolute_difference_as_percent_of_the_mean_size": 7.0, "mean_absolute_difference_in_changes_between_members_as_percent_of_their_mean_size": 23.4}}}]}